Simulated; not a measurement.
{"material": "Fd-3m TiW(110) [bcc (110)] on I-42d MgGeP₂(110)", "family": "metals on semiconductors and insulators", "design": {"substrate": "MgGeP2", "film": "TiW", "fit": 1}, "method": "One abrupt interface between two stoichiometric slabs in vacuum, at 0 K, with the film strained to the substrate. Indices are on the axes of each space group's standard setting. Each crystal was relaxed beforehand in r²SCAN+rVV10 in VASP. The learned potential PET-MAD ranked its faces and endings, and with D3 chose the arrangement, and but for magnetic metals and some other magnets set the film's thinning and inner displacements and each slab's far face, which DFT holds as they are. r²SCAN+rVV10 in our DFT code (PAW, 480 eV, dipole correction) relaxed up to 6 Å on each side of the interface, and the same atoms of each slab alone, for up to three pairs of endings. The values are those of the pair with the highest work of separation less the cost of its two cuts, which is the potential's less what the bare slabs gain in DFT. Band edges are those of the unstrained bulk crystals in HSE06, plus any spin–orbit shift from r²SCAN in VASP, lined up by the atoms' potentials in each slab's middle, and followed to the interface along any field there.", "check_against_measurements": {"summary": "The barriers were compared with published measurements on 249 pairs, whatever face was measured and with a pair's two barriers related by its measured gap, and were 0.45 eV off for electrons and 0.53 for holes (root mean square), with the largest misses on wide gaps. Their differences between two substrates under one metal beat predicting none, though for electrons only narrowly without the gaps of over 5 eV, but those between two metals on one substrate didn't: they were 0.44 eV off against 0.38, though 70% of those measured at 0.2 eV or more had the right sign. The works were compared with those of 62 pairs, mostly from liquid drops on ceramics or glass and then raised by 28% (the median by which the solid metals' calculated surface energies exceed their liquids' measured surface tensions), and were 0.76 J/m² too high on average, most of all on nitrides, SiC and diamond, and their differences were worse than predicting none (1.04 against 0.54 J/m²). The dipole is unchecked. Where two metals' barriers were calculated to differ by 0.65 eV or more, the measured difference was typically a third of that, so a ranking of metals is the calculation's, and may not hold in real contacts. The 25 electron barriers that were calculated at 0.6 eV or less, with 1.5 eV or more for holes, were 0.5 eV too low on average. About a fifth of the library was added after this comparison: most of its magnets, ordered alloys and semimetals, every crystal of over 24 atoms, and those with Pr, Nd or a noble gas. Eleven electron barriers with those metals, seven of them Cr's, were then 0.77 eV off, or 0.43 without Cr on BN, which was 2.2 eV too low. Three more were stopped unfinished.", "properties": {"electron barrier": {"bar": "missed, with an error in a change of substrate of 0.63 eV, against a bar of 0.40 and 1.31 for predicting no change", "least_change_taken_as_resolved": "0.65 eV"}, "hole barrier": {"bar": "missed, with an error in a change of substrate of 0.80 eV, against a bar of 0.40 and 1.71 for predicting no change", "least_change_taken_as_resolved": "0.8 eV"}}, "failed": {"a barrier's change between two metals on one substrate": "an error of 0.44 eV, against a bar of 0.40 and 0.38 for predicting no change", "work of separation": "an error in a change of 1.04 J/m², against a bar of 0.45 and 0.54 for predicting no change"}}, "known_limit": "Against measurements of liquid metals on crystals with a gap, this method's works of separation did worse than predicting no change. They are those of ideal, clean faces, and can be many times the measured ones, above all on diamond, SiC and nitrides. Our DFT code often warns that a k-mesh, which is shifted off Γ, lacks the crystal's symmetry. For 107 bulk crystals with that warning, the HSE06 gaps were within 0.1 eV of VASP's. Its effect on the slabs is untested.", "warnings": ["TiW is a small ordered cell, which stands for a crystal whose mixed atoms are usually disordered.", "Nothing tests how far the two crystals would react in time, or whether this interface could be grown. Other faces, endings or oxygen contents can give very different values."], "caution": "Some of these results are doubtful; see the notes after them.", "substrate": {"formula": "MgGeP2", "space_group": "I-42d", "lattice_lengths_A": [5.746, 5.746, 10.588], "face": "(110)", "cells_in_the_ending": 1, "outer_planes_before_relaxing": "MgGeP₂, MgGeP₂ at 2.2 Å", "on_the_relaxed_bare_face": "each element's outermost atom lies at a depth of 0.0 Å for P, 0.7 Å for Mg and 0.8 Å for Ge", "hse06_gap_eV": 2.09, "r2scan_rvv10_gap_without_spin_orbit_coupling_eV": 1.67, "spin_orbit_coupling_included": true, "bare_ionisation_energy_eV": 5.79, "bare_electron_affinity_eV": 3.71}, "film": {"formula": "TiW", "space_group": "Fd-3m", "lattice_lengths_A": [6.341, 6.341, 6.341], "face": "(110)", "cells_in_the_ending": 1, "outer_planes_before_relaxing": "Ti₂W₂, Ti₂W₂ at 2.2 Å", "on_the_relaxed_bare_face": "each element's outermost atom lies at a depth of 0.0 Å for Ti and 0.2 Å for W", "note": "The lattice lengths are the unstrained crystal's, and the bare levels the strained film's.", "bare_work_function_eV": 4.61}, "fit": "3 cells of TiW(110) on 2 of MgGeP₂(110), with [1-1-2] along [1-10], in 86.0 Å² and 144 atoms; the film is strained by +4.6% and −3.6% in the plane and −0.5% along its normal", "values": {"electron_barrier_eV": 0.7, "hole_barrier_eV": 1.39, "work_of_separation_J_per_m2": 3.12, "shortest_distance_across_A": 2.39, "interface_dipole_eV": 0.21}, "standard_errors": {}, "definitions": {"electron_barrier_eV": "The substrate's conduction edge less the Fermi level.", "hole_barrier_eV": "The Fermi level less the substrate's valence edge.", "work_of_separation_J_per_m2": "The energy to part the interface into two relaxed slabs, with the film still strained.", "shortest_distance_across_A": "The shortest distance between an atom of the substrate and one of the film.", "interface_dipole_eV": "How far joining raises the film's levels against the substrate's, from where a common vacuum level puts them."}, "search": ["the learned potential PET-MAD, with D3's dispersion, relaxed 32 placings, and has a work of separation of 3.24 J/m² for this one", "MgGeP₂ ends, before relaxing and in one cell of its face, in MgGeP₂, MgGeP₂ at 2.2 Å", "TiW ends, before relaxing and in one cell of its face, in Ti₂W₂, Ti₂W₂ at 2.2 Å", "TiW's indices are on its ordered cell's axes, and its (110) is the (110) face of its parent bcc"], "other_endings": [], "bonding": "shortest distance across 2.39 Å (W–P, the film's atom first); contacts within 1.17 times their covalent radii and 0.7 Å of both atoms' shortest: W–P 5.8 per nm² at 2.39–2.81 Å, Ti–P 10.5 per nm² at 2.42–2.96 Å, Ti–Ge 5.8 per nm² at 2.49–3.03 Å, W–Ge 2.3 per nm² at 2.54–2.68 Å, W–Mg 4.6 per nm² at 2.81–3.05 Å, Ti–Mg 1.2 per nm² at 2.87 Å", "structure": {"cell_A": [[4.947, 6.446, 0.0], [-8.399, 6.446, 0.0], [0.0, 0.0, 43.2]], "symbols": "P Mg Ge P P Mg Ge P P Mg Ge P P Mg Ge P P Mg Ge P P Mg Ge P P Mg Ge P P Mg Ge P P Mg Ge P P Mg Ge P P Mg Ge P P Mg Ge P P Mg Ge P P Mg Ge P P Mg Ge P P Mg Ge P P Mg Ge P P Mg Ge P Ti Ti W W Ti Ti W W Ti Ti W W Ti Ti W W Ti Ti W W Ti Ti W W Ti Ti W W Ti Ti W W Ti Ti W W Ti Ti W W Ti Ti W W Ti Ti W W Ti Ti W W Ti Ti W W Ti Ti W W Ti Ti W W Ti Ti W W Ti Ti W W", "substrate_atoms": 72, "positions_from_the_learned_potential_A": [[-3.56, 10.29, 6.63], [-1.49, 6.23, 7.31], [-5.46, 9.53, 7.44], [-5.83, 7.29, 7.01], [1.49, 4.1, 8.89], [-0.88, 3.23, 8.94], [1.64, 6.43, 9.02], [-2.83, 7.17, 9.21], [-6.16, 7.14, 10.95], [2.47, 3.22, 11.09], [-1.7, 6.44, 11.1], [-3.54, 10.56, 11.18], [-2.7, 7.35, 13.0], [1.61, 6.45, 13.12], [-0.86, 3.22, 13.12], [1.35, 3.93, 13.24], [-3.71, 10.38, 15.03], [-1.73, 6.45, 15.15], [-5.93, 9.67, 15.15], [-6.04, 7.35, 15.27], [1.5, 4.13, 17.06], [-0.86, 3.22, 17.18], [1.61, 6.45, 17.18], [-2.85, 7.15, 17.3], [-6.15, 7.13, 19.12], [2.43, 3.22, 19.19], [-1.74, 6.41, 19.21], [-3.64, 10.54, 19.31], [-2.66, 7.18, 21.2], [1.7, 6.85, 21.19], [-0.64, 3.3, 21.33], [1.42, 4.33, 21.21], [-3.9, 9.83, 23.3], [-3.43, 12.48, 23.01], [2.24, 3.96, 23.32], [-5.85, 6.49, 23.69], [-1.84, 3.84, 6.63], [-3.21, 12.67, 7.31], [-3.73, 3.09, 7.44], [0.84, 7.29, 7.01], [-5.18, 4.1, 8.89], [-2.6, 9.67, 8.94], [-5.04, 6.43, 9.02], [3.84, 7.17, 9.21], [0.51, 7.14, 10.95], [0.74, 9.67, 11.09], [-8.38, 6.44, 11.1], [-1.82, 4.12, 11.18], [-0.98, 0.9, 13.0], [-5.06, 6.45, 13.12], [-2.59, 9.67, 13.12], [-0.38, 10.38, 13.24], [-1.99, 3.93, 15.03], [-8.4, 6.45, 15.15], [-4.2, 3.22, 15.15], [0.64, 7.35, 15.27], [-5.18, 4.13, 17.06], [-2.59, 9.67, 17.18], [-5.06, 6.45, 17.18], [3.82, 7.15, 17.3], [0.45, 7.2, 19.04], [-4.21, 3.24, 19.2], [-8.37, 6.43, 19.17], [-1.83, 4.08, 19.46], [-0.79, 0.95, 21.11], [-5.09, 6.32, 21.29], [-2.7, 9.54, 21.18], [-0.55, 10.26, 21.32], [-0.98, 3.44, 23.71], [-1.12, 6.41, 23.1], [-0.39, 9.77, 23.54], [1.23, 7.87, 23.53], [-5.17, 6.52, 36.57], [-3.07, 4.86, 36.57], [1.63, 8.11, 36.38], [-0.47, 9.71, 36.38], [-3.18, 3.27, 34.29], [-0.59, 8.11, 34.29], [-5.28, 4.89, 34.34], [-2.94, 6.49, 34.34], [-5.16, 6.49, 32.08], [-3.06, 4.89, 32.08], [1.64, 8.1, 32.08], [-0.46, 9.72, 32.08], [-3.19, 3.26, 29.84], [-0.59, 8.12, 29.86], [-5.29, 4.88, 29.86], [-2.94, 6.51, 29.87], [-5.16, 6.56, 27.65], [-3.07, 4.88, 27.63], [1.63, 8.08, 27.58], [-0.45, 9.7, 27.64], [-3.16, 3.28, 25.23], [-0.59, 8.02, 25.47], [-5.23, 4.93, 25.49], [-2.96, 6.5, 25.57], [-0.72, 6.52, 36.57], [1.38, 4.86, 36.57], [1.14, 1.66, 36.38], [-0.97, 3.26, 36.38], [1.26, 3.27, 34.29], [-1.09, 1.66, 34.29], [-0.84, 4.89, 34.34], [1.51, 6.49, 34.34], [-0.71, 6.49, 32.08], [1.38, 4.89, 32.08], [1.14, 1.66, 32.08], [-0.96, 3.27, 32.08], [1.26, 3.26, 29.85], [-1.11, 1.65, 29.85], [-0.85, 4.86, 29.87], [1.51, 6.49, 29.85], [-0.7, 6.5, 27.71], [1.38, 4.85, 27.63], [1.11, 1.68, 27.64], [-1.0, 3.24, 27.63], [1.1, 3.19, 25.39], [-1.19, 1.55, 25.27], [-0.88, 4.94, 25.53], [1.45, 6.37, 25.41], [3.73, 6.52, 36.57], [-2.57, 11.31, 36.57], [-2.81, 8.11, 36.38], [-4.92, 9.71, 36.38], [-2.69, 9.71, 34.29], [-5.04, 8.11, 34.29], [3.61, 4.89, 34.34], [-7.39, 6.49, 34.34], [3.74, 6.49, 32.08], [-2.57, 11.33, 32.08], [-2.81, 8.1, 32.08], [-4.91, 9.72, 32.08], [-2.68, 9.71, 29.84], [-5.04, 8.13, 29.84], [3.61, 4.87, 29.84], [-7.39, 6.51, 29.87], [3.71, 6.48, 27.62], [-2.56, 11.32, 27.66], [-2.82, 8.12, 27.61], [-4.91, 9.72, 27.56], [-2.57, 9.77, 25.32], [-4.99, 8.23, 25.15], [3.67, 4.91, 25.39], [-7.42, 6.53, 25.57]], "relaxed_positions_A": [[-3.56, 10.29, 6.63], [-1.49, 6.23, 7.31], [-5.46, 9.53, 7.44], [-5.83, 7.29, 7.01], [1.49, 4.1, 8.89], [-0.88, 3.23, 8.94], [1.64, 6.43, 9.02], [-2.83, 7.17, 9.21], [-6.16, 7.14, 10.95], [2.47, 3.22, 11.09], [-1.7, 6.44, 11.1], [-3.54, 10.56, 11.18], [-2.7, 7.35, 13.0], [1.61, 6.45, 13.12], [-0.86, 3.22, 13.12], [1.35, 3.93, 13.24], [-3.71, 10.38, 15.03], [-1.73, 6.45, 15.15], [-5.93, 9.67, 15.15], [-6.04, 7.35, 15.27], [1.5, 4.13, 17.06], [-0.86, 3.22, 17.18], [1.61, 6.45, 17.18], [-2.85, 7.15, 17.3], [-6.16, 7.13, 19.12], [2.44, 3.22, 19.2], [-1.73, 6.38, 19.2], [-3.63, 10.54, 19.28], [-2.68, 7.19, 21.15], [1.66, 6.85, 21.24], [-0.63, 3.29, 21.35], [1.44, 4.32, 21.23], [-3.82, 9.79, 23.27], [-3.49, 12.44, 23.01], [2.31, 3.89, 23.3], [-6.02, 6.6, 23.69], [-1.84, 3.84, 6.63], [-3.21, 12.67, 7.31], [-3.73, 3.09, 7.44], [0.84, 7.29, 7.01], [-5.18, 4.1, 8.89], [-2.6, 9.67, 8.94], [-5.04, 6.43, 9.02], [3.84, 7.17, 9.21], [0.51, 7.14, 10.95], [0.74, 9.67, 11.09], [-8.38, 6.44, 11.1], [-1.82, 4.12, 11.18], [-0.98, 0.9, 13.0], [-5.06, 6.45, 13.12], [-2.59, 9.67, 13.12], [-0.38, 10.38, 13.24], [-1.99, 3.93, 15.03], [-8.4, 6.45, 15.15], [-4.2, 3.22, 15.15], [0.64, 7.35, 15.27], [-5.18, 4.13, 17.06], [-2.59, 9.67, 17.18], [-5.06, 6.45, 17.18], [3.82, 7.15, 17.3], [0.45, 7.2, 19.04], [-4.19, 3.24, 19.21], [-8.38, 6.42, 19.18], [-1.81, 4.07, 19.44], [-0.83, 0.94, 21.1], [-5.12, 6.34, 21.32], [-2.66, 9.55, 21.14], [-0.49, 10.26, 21.34], [-0.95, 3.4, 23.74], [-1.24, 6.52, 23.15], [-0.36, 9.77, 23.57], [1.27, 7.89, 23.6], [-5.17, 6.53, 36.6], [-3.07, 4.88, 36.6], [1.63, 8.13, 36.42], [-0.48, 9.73, 36.42], [-3.19, 3.29, 34.33], [-0.6, 8.13, 34.33], [-5.29, 4.91, 34.37], [-2.94, 6.51, 34.37], [-5.16, 6.51, 32.12], [-3.07, 4.91, 32.12], [1.63, 8.12, 32.12], [-0.47, 9.74, 32.12], [-3.19, 3.27, 29.9], [-0.59, 8.17, 29.9], [-5.29, 4.9, 29.88], [-2.94, 6.52, 29.92], [-5.17, 6.6, 27.64], [-3.05, 4.9, 27.68], [1.62, 8.1, 27.65], [-0.42, 9.75, 27.66], [-3.12, 3.35, 25.26], [-0.57, 8.01, 25.51], [-5.2, 5.01, 25.47], [-2.96, 6.48, 25.67], [-0.72, 6.53, 36.6], [1.38, 4.88, 36.6], [1.13, 1.68, 36.42], [-0.98, 3.28, 36.42], [1.26, 3.29, 34.33], [-1.09, 1.68, 34.33], [-0.84, 4.91, 34.37], [1.51, 6.51, 34.37], [-0.72, 6.51, 32.12], [1.38, 4.91, 32.12], [1.13, 1.67, 32.12], [-0.97, 3.29, 32.12], [1.25, 3.24, 29.88], [-1.11, 1.66, 29.88], [-0.85, 4.88, 29.92], [1.51, 6.51, 29.88], [-0.71, 6.51, 27.75], [1.37, 4.84, 27.65], [1.09, 1.68, 27.67], [-0.99, 3.25, 27.67], [1.1, 3.13, 25.34], [-1.24, 1.49, 25.27], [-0.86, 4.95, 25.55], [1.45, 6.33, 25.43], [3.72, 6.53, 36.6], [-2.57, 11.33, 36.6], [-2.82, 8.13, 36.42], [-4.93, 9.73, 36.42], [-2.69, 9.73, 34.33], [-5.04, 8.13, 34.33], [3.61, 4.91, 34.37], [-7.39, 6.51, 34.37], [3.73, 6.51, 32.12], [-2.57, 11.35, 32.12], [-2.82, 8.12, 32.12], [-4.92, 9.74, 32.12], [-2.7, 9.73, 29.88], [-5.03, 8.17, 29.88], [3.6, 4.89, 29.89], [-7.39, 6.52, 29.89], [3.7, 6.47, 27.62], [-2.54, 11.33, 27.66], [-2.81, 8.16, 27.65], [-4.91, 9.74, 27.61], [-2.53, 9.82, 25.32], [-4.92, 8.21, 25.13], [3.62, 4.88, 25.43], [-7.51, 6.51, 25.62]], "largest_force_eV_per_A": 0.066}, "notes_on_the_results": {"warnings": ["The joined cell has rearranged, moving an atom of P in MgGeP₂ by 1.3 Å, and another search could end elsewhere.", "The crystals have begun to react or mix, and the values include that. These atoms have lost at least half of their shortest bonds to their own crystal, and are bonded to the other: 1 P of MgGeP₂ (from Mg to W)."]}, "run_times": ["structure search with the learned potential PET-MAD and D3 (144 atoms): 337 s on 16 vCPUs (AMD EPYC).", "r²SCAN+rVV10 potentials and edges of a bulk crystal in our DFT code (8 atoms): 5 s on 16 vCPUs (AMD EPYC).", "HSE06 band edges of a bulk crystal in our DFT code (8 atoms): 10 s on 16 vCPUs (AMD EPYC).", "r²SCAN+rVV10 relaxation of a slab in our DFT code, 3 runs (72 to 144 atoms): 39 to 378 s each on 16 vCPUs (AMD EPYC, Intel Xeon).", "r²SCAN+rVV10 single point of a slab in our DFT code, 3 runs (72 to 144 atoms): 98 to 432 s each on 16 vCPUs (Intel Xeon)."]}